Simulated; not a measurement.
{"formula": "Ca3Rh2Cu", "space_group": "P4/mmm", "property": "Bader charges", "method": {"name": "r²SCAN, with Bader's analysis of the density", "program": "our DFT code", "known_error": "In our tests on over 100 crystals, our DFT code's and VASP's mean charges of an element differed by 0.01 e in the median, and by about 0.3 e at most, in perchlorates, where our DFT code's match a calculation with all the electrons."}, "notes": ["A Bader charge is not an oxidation state: in a salt it's usually smaller, and in an alloy it also counts how the atoms share the space.", "Our own script averages the atoms' charges, and gives any maximum of the density on a bond between two like atoms of a non-metal or metalloid to those atoms.", "Electrons between the atoms, as in an electride, count as an atom's unless the density has a maximum there."], "values": {"mean_charges_e": {"Ca": 1.27, "Rh": -1.41, "Cu": -0.98}, "mean_basin_volumes_Å3": {"Rh": 27.9, "Cu": 26.6, "Ca": 13.3}}, "structure": {"cell": {"a": 3.371, "c": 10.759}, "sites": [["Rh", "2g", 0, 0, 0.3332], ["Cu", "1a", 0, 0, 0], ["Ca", "1d", 0.5, 0.5, 0.5], ["Ca", "2h", 0.5, 0.5, 0.1785]], "relaxed_in": "r²SCAN", "starting_structure": "a guess, made by putting other elements into a known structure and scaling its cell"}, "ground_state": {"method": "r²SCAN", "program": "our DFT code", "energy_above_hull_meV_per_atom": 143, "magnetic_order": "none"}, "run_times": {"this_property": ["Our DFT code, r²SCAN single point with Bader charges (6 atoms, 726 k-points): 10 s on 4 vCPUs (AMD EPYC)."]}}